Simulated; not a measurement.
{"material": "P6/mmm NbB₂(10-11) on Fm-3m RbH(100)", "family": "metals on semiconductors and insulators", "design": {"substrate": "RbH", "film": "NbB2", "fit": 1}, "method": "One abrupt interface between two stoichiometric slabs in vacuum, at 0 K, with the film strained to the substrate. Indices are on the axes of each space group's standard setting. Each crystal was relaxed beforehand in r²SCAN+rVV10 in VASP. The learned potential PET-MAD ranked its faces and endings, and with D3 chose the arrangement, and but for magnetic metals and some other magnets set the film's thinning and inner displacements and each slab's far face, which DFT holds as they are. r²SCAN+rVV10 in our DFT code (PAW, 480 eV, dipole correction) relaxed up to 6 Å on each side of the interface, and the same atoms of each slab alone, for up to three pairs of endings. The values are those of the pair with the highest work of separation less the cost of its two cuts, which is the potential's less what the bare slabs gain in DFT. Band edges are those of the unstrained bulk crystals in HSE06, plus any spin–orbit shift from r²SCAN in VASP, lined up by the atoms' potentials in each slab's middle, and followed to the interface along any field there.", "check_against_measurements": {"summary": "The barriers were compared with published measurements on 249 pairs, whatever face was measured and with a pair's two barriers related by its measured gap, and were 0.45 eV off for electrons and 0.53 for holes (root mean square), with the largest misses on wide gaps. Their differences between two substrates under one metal beat predicting none, though for electrons only narrowly without the gaps of over 5 eV, but those between two metals on one substrate didn't: they were 0.44 eV off against 0.38, though 70% of those measured at 0.2 eV or more had the right sign. The works were compared with those of 62 pairs, mostly from liquid drops on ceramics or glass and then raised by 28% (the median by which the solid metals' calculated surface energies exceed their liquids' measured surface tensions), and were 0.76 J/m² too high on average, most of all on nitrides, SiC and diamond, and their differences were worse than predicting none (1.04 against 0.54 J/m²). The dipole is unchecked. Where two metals' barriers were calculated to differ by 0.65 eV or more, the measured difference was typically a third of that, so a ranking of metals is the calculation's, and may not hold in real contacts. The 25 electron barriers that were calculated at 0.6 eV or less, with 1.5 eV or more for holes, were 0.5 eV too low on average. About a fifth of the library was added after this comparison: most of its magnets, ordered alloys and semimetals, every crystal of over 24 atoms, and those with Pr, Nd or a noble gas. Eleven electron barriers with those metals, seven of them Cr's, were then 0.77 eV off, or 0.43 without Cr on BN, which was 2.2 eV too low. Three more were stopped unfinished.", "properties": {"electron barrier": {"bar": "missed, with an error in a change of substrate of 0.63 eV, against a bar of 0.40 and 1.31 for predicting no change", "least_change_taken_as_resolved": "0.65 eV"}, "hole barrier": {"bar": "missed, with an error in a change of substrate of 0.80 eV, against a bar of 0.40 and 1.71 for predicting no change", "least_change_taken_as_resolved": "0.8 eV"}}, "failed": {"a barrier's change between two metals on one substrate": "an error of 0.44 eV, against a bar of 0.40 and 0.38 for predicting no change", "work of separation": "an error in a change of 1.04 J/m², against a bar of 0.45 and 0.54 for predicting no change"}}, "known_limit": "Against measurements of liquid metals on crystals with a gap, this method's works of separation did worse than predicting no change. They are those of ideal, clean faces, and can be many times the measured ones, above all on diamond, SiC and nitrides. Our DFT code often warns that a k-mesh, which is shifted off Γ, lacks the crystal's symmetry. For 107 bulk crystals with that warning, the HSE06 gaps were within 0.1 eV of VASP's. Its effect on the slabs is untested.", "warnings": ["Nothing tests how far the two crystals would react in time, or whether this interface could be grown. Other faces, endings or oxygen contents can give very different values."], "caution": "Some of these results are doubtful; see the notes after them.", "substrate": {"formula": "RbH", "space_group": "Fm-3m", "lattice_lengths_A": [5.961, 5.961, 5.961], "face": "(100)", "cells_in_the_ending": 1, "outer_planes_before_relaxing": "RbH, RbH at 3.0 Å", "on_the_relaxed_bare_face": "each element's outermost atom lies at a depth of 0.0 Å for Rb and 0.1 Å for H", "hse06_gap_eV": 3.9, "r2scan_rvv10_gap_without_spin_orbit_coupling_eV": 3.24, "spin_orbit_coupling_included": true, "bare_ionisation_energy_eV": 3.97, "bare_electron_affinity_eV": 0.07}, "film": {"formula": "NbB2", "space_group": "P6/mmm", "lattice_lengths_A": [3.098, 3.098, 3.32], "face": "(10-11)", "cells_in_the_ending": 1, "outer_planes_before_relaxing": "B, Nb at 0.3 Å, B at 0.7 Å, B at 2.1 Å", "on_the_relaxed_bare_face": "each element's outermost atom lies at a depth of 0.0 Å for B and 0.4 Å for Nb", "note": "The lattice lengths are the unstrained crystal's, and the bare levels the strained film's.", "bare_work_function_eV": 4.43}, "fit": "8 cells of NbB₂(10-11) on 6 of RbH(100), with [10-1-2] along [011], in 106.6 Å² and 228 atoms; the film is strained by +2.0% and −1.2% in the plane and −0.2% along its normal", "values": {"electron_barrier_eV": 0.52, "hole_barrier_eV": 3.39, "work_of_separation_J_per_m2": 0.91, "shortest_distance_across_A": 1.94, "interface_dipole_eV": 3.84}, "standard_errors": {}, "definitions": {"electron_barrier_eV": "The substrate's conduction edge less the Fermi level.", "hole_barrier_eV": "The Fermi level less the substrate's valence edge.", "work_of_separation_J_per_m2": "The energy to part the interface into two relaxed slabs, with the film still strained.", "shortest_distance_across_A": "The shortest distance between an atom of the substrate and one of the film.", "interface_dipole_eV": "How far joining raises the film's levels against the substrate's, from where a common vacuum level puts them."}, "search": ["the learned potential PET-MAD, with D3's dispersion, relaxed 32 placings, and has a work of separation of 1.01 J/m² for this one", "RbH ends, before relaxing and in one cell of its face, in RbH, RbH at 3.0 Å", "NbB₂ ends, before relaxing and in one cell of its face, in B, Nb at 0.3 Å, B at 0.7 Å, B at 2.1 Å"], "other_endings": [], "bonding": "shortest distance across 1.94 Å (Nb–H, the film's atom first); contacts within 1.17 times their covalent radii and 0.7 Å of both atoms' shortest: Nb–H 3.8 per nm² at 1.94–1.96 Å, B–Rb 15.9 per nm² at 2.87–3.55 Å, Nb–Rb 1.9 per nm² at 3.78 Å", "structure": {"cell_A": [[8.43, 0.0, 0.0], [0.0, 12.644, 0.0], [0.0, 0.0, 46.08]], "symbols": "Rb H Rb H Rb H Rb H Rb H Rb H Rb H Rb H Rb H Rb H Rb H Rb H Rb H Rb H Rb H Rb H Rb H Rb H Rb H Rb H Rb H Rb H Rb H Rb H Rb H Rb H Rb H Rb H Rb H Rb H Rb H Rb H Rb H Rb H Rb H Rb H Rb H Rb H Rb H Rb H Rb H Rb H B Nb B B Nb B B Nb B B Nb B B Nb B B Nb B B Nb B B Nb B B Nb B B Nb B B Nb B B Nb B B Nb B B Nb B B Nb B B Nb B B Nb B B Nb B B Nb B B Nb B B Nb B B Nb B B Nb B B Nb B B Nb B B Nb B B Nb B B Nb B B Nb B B Nb B B Nb B B Nb B B Nb B B Nb B B Nb B B Nb B B Nb B B Nb B B Nb B B Nb B B Nb B B Nb B B Nb B B Nb B B Nb B B Nb B B Nb B B Nb B", "substrate_atoms": 84, "positions_from_the_learned_potential_A": [[8.43, 12.64, 7.11], [2.1, 2.1, 7.19], [2.12, 2.12, 10.09], [8.43, 0.0, 10.08], [0.0, 0.0, 13.07], [2.11, 2.11, 13.07], [2.11, 2.11, 16.05], [0.0, 0.0, 16.05], [0.0, 0.0, 19.03], [2.11, 2.11, 19.03], [2.08, 2.16, 21.88], [0.09, 12.57, 22.12], [0.15, 0.37, 25.16], [2.26, 1.85, 26.35], [8.43, 4.21, 7.11], [2.1, 6.32, 7.19], [2.12, 6.33, 10.09], [8.43, 4.22, 10.08], [0.0, 4.21, 13.07], [2.11, 6.32, 13.07], [2.11, 6.32, 16.05], [0.0, 4.21, 16.05], [0.0, 4.21, 19.03], [2.11, 6.32, 19.03], [2.1, 6.31, 21.95], [8.41, 4.23, 22.04], [8.21, 4.58, 25.24], [2.2, 6.21, 24.66], [8.43, 8.43, 7.11], [2.1, 10.53, 7.19], [2.12, 10.55, 10.09], [8.43, 8.43, 10.08], [0.0, 8.43, 13.07], [2.11, 10.54, 13.07], [2.11, 10.54, 16.05], [0.0, 8.43, 16.05], [0.0, 8.43, 19.03], [2.11, 10.54, 19.03], [2.11, 10.48, 21.94], [8.33, 8.46, 22.19], [0.06, 8.29, 25.29], [2.22, 11.31, 26.36], [4.21, 12.64, 7.11], [6.32, 2.1, 7.19], [6.33, 2.12, 10.09], [4.21, 0.0, 10.08], [4.21, 0.0, 13.07], [6.32, 2.11, 13.07], [6.32, 2.11, 16.05], [4.21, 0.0, 16.05], [4.21, 0.0, 19.03], [6.32, 2.11, 19.03], [6.32, 2.12, 21.95], [4.11, 12.59, 22.19], [4.28, 0.17, 25.28], [6.41, 2.25, 24.66], [4.21, 4.21, 7.11], [6.32, 6.32, 7.19], [6.33, 6.33, 10.09], [4.21, 4.22, 10.08], [4.21, 4.21, 13.07], [6.32, 6.32, 13.07], [6.32, 6.32, 16.05], [4.21, 4.21, 16.05], [4.21, 4.21, 19.03], [6.32, 6.32, 19.03], [6.29, 6.26, 21.88], [4.19, 4.18, 22.04], [4.01, 3.88, 25.23], [6.47, 6.59, 26.35], [4.21, 8.43, 7.11], [6.32, 10.53, 7.19], [6.33, 10.55, 10.09], [4.21, 8.43, 10.08], [4.21, 8.43, 13.07], [6.32, 10.54, 13.07], [6.32, 10.54, 16.05], [4.21, 8.43, 16.05], [4.21, 8.43, 19.03], [6.32, 10.54, 19.03], [6.33, 10.58, 21.93], [4.31, 8.49, 22.12], [4.36, 8.11, 25.17], [6.43, 9.76, 26.36], [8.26, 3.43, 38.97], [6.48, 5.01, 38.58], [0.45, 5.01, 38.56], [1.54, 5.01, 36.95], [8.15, 3.43, 36.58], [2.11, 3.43, 36.26], [7.45, 5.01, 34.86], [1.4, 5.01, 34.51], [7.99, 3.43, 34.17], [0.67, 3.43, 32.78], [7.26, 5.01, 32.44], [1.22, 5.01, 32.09], [6.55, 3.44, 30.7], [0.51, 3.43, 30.37], [7.12, 5.03, 29.99], [8.22, 5.01, 28.38], [6.41, 3.42, 28.4], [0.39, 3.44, 27.99], [8.26, 6.59, 38.97], [6.48, 8.17, 38.58], [0.45, 8.18, 38.56], [1.54, 8.17, 36.95], [8.15, 6.59, 36.58], [2.11, 6.59, 36.26], [7.45, 8.17, 34.86], [1.4, 8.17, 34.51], [7.99, 6.59, 34.17], [0.67, 6.59, 32.78], [7.27, 8.17, 32.43], [1.21, 8.17, 32.09], [6.55, 6.6, 30.69], [0.5, 6.6, 30.38], [7.11, 8.17, 29.97], [8.23, 8.17, 28.41], [6.41, 6.58, 28.26], [0.42, 6.59, 28.0], [4.05, 5.01, 38.97], [2.27, 6.59, 38.58], [4.67, 6.59, 38.56], [5.75, 6.59, 36.95], [3.94, 5.01, 36.58], [6.33, 5.01, 36.26], [3.23, 6.59, 34.86], [5.61, 6.59, 34.51], [3.78, 5.01, 34.17], [4.89, 5.01, 32.78], [3.05, 6.59, 32.44], [5.44, 6.59, 32.09], [2.34, 5.0, 30.7], [4.73, 5.01, 30.37], [2.91, 6.59, 30.03], [3.99, 6.59, 28.38], [2.2, 5.02, 28.4], [4.6, 5.0, 27.99], [8.26, 9.75, 38.97], [6.48, 11.33, 38.58], [0.45, 11.34, 38.56], [1.54, 11.33, 36.95], [8.15, 9.76, 36.58], [2.11, 9.75, 36.26], [7.45, 11.33, 34.86], [1.4, 11.34, 34.51], [7.99, 9.75, 34.17], [0.67, 9.75, 32.78], [7.27, 11.33, 32.44], [1.22, 11.34, 32.09], [6.55, 9.75, 30.69], [0.5, 9.76, 30.37], [7.12, 11.31, 30.0], [8.21, 11.33, 28.38], [6.4, 9.76, 28.27], [0.4, 9.74, 27.99], [4.05, 8.17, 38.97], [2.27, 9.75, 38.58], [4.67, 9.76, 38.56], [5.75, 9.75, 36.95], [3.94, 8.17, 36.58], [6.33, 8.17, 36.26], [3.23, 9.75, 34.86], [5.61, 9.76, 34.51], [3.78, 8.17, 34.17], [4.89, 8.17, 32.78], [3.05, 9.76, 32.44], [5.44, 9.75, 32.09], [2.34, 8.18, 30.71], [4.73, 8.18, 30.37], [2.9, 9.78, 30.0], [4.0, 9.75, 28.38], [2.2, 8.16, 28.42], [4.58, 8.17, 28.02], [8.26, 0.27, 38.97], [6.48, 1.85, 38.58], [0.45, 1.85, 38.56], [1.54, 1.85, 36.95], [8.15, 0.27, 36.58], [2.11, 0.27, 36.26], [7.45, 1.85, 34.86], [1.4, 1.85, 34.51], [7.99, 0.27, 34.17], [0.67, 0.27, 32.78], [7.27, 1.85, 32.44], [1.22, 1.85, 32.08], [6.55, 0.26, 30.7], [0.52, 0.26, 30.37], [7.13, 1.86, 30.03], [8.21, 1.85, 28.38], [6.41, 0.28, 28.42], [0.37, 0.27, 28.02], [4.05, 11.33, 38.97], [2.27, 0.27, 38.58], [4.67, 0.27, 38.56], [5.75, 0.27, 36.95], [3.94, 11.34, 36.58], [6.33, 11.33, 36.26], [3.23, 0.27, 34.86], [5.61, 0.27, 34.51], [3.78, 11.33, 34.17], [4.89, 11.33, 32.78], [3.05, 0.27, 32.43], [5.43, 0.27, 32.09], [2.33, 11.34, 30.69], [4.72, 11.33, 30.37], [2.9, 0.27, 29.97], [4.01, 0.27, 28.41], [2.19, 11.32, 28.26], [4.62, 11.34, 27.99], [4.05, 1.85, 38.97], [2.27, 3.43, 38.58], [4.67, 3.43, 38.56], [5.75, 3.43, 36.95], [3.94, 1.85, 36.58], [6.33, 1.85, 36.26], [3.23, 3.43, 34.86], [5.61, 3.43, 34.51], [3.78, 1.85, 34.17], [4.89, 1.85, 32.78], [3.05, 3.43, 32.44], [5.43, 3.43, 32.09], [2.33, 1.84, 30.69], [4.71, 1.85, 30.38], [2.9, 3.41, 29.99], [4.0, 3.43, 28.38], [2.19, 1.86, 28.26], [4.63, 1.85, 27.99]], "relaxed_positions_A": [[8.43, 12.64, 7.11], [2.1, 2.1, 7.19], [2.12, 2.12, 10.09], [8.43, 0.0, 10.08], [0.0, 0.0, 13.07], [2.11, 2.11, 13.07], [2.11, 2.11, 16.05], [0.0, 0.0, 16.05], [0.0, 0.0, 19.03], [2.11, 2.11, 19.03], [2.08, 2.17, 21.99], [0.09, 12.58, 22.06], [0.04, 0.29, 25.2], [2.24, 1.9, 26.32], [8.43, 4.21, 7.11], [2.1, 6.32, 7.19], [2.12, 6.33, 10.09], [8.43, 4.22, 10.08], [0.0, 4.21, 13.07], [2.11, 6.32, 13.07], [2.11, 6.32, 16.05], [0.0, 4.21, 16.05], [0.0, 4.21, 19.03], [2.11, 6.32, 19.03], [2.11, 6.32, 21.92], [8.43, 4.24, 21.93], [8.33, 4.49, 25.22], [2.22, 6.19, 24.57], [8.43, 8.43, 7.11], [2.1, 10.53, 7.19], [2.12, 10.55, 10.09], [8.43, 8.43, 10.08], [0.0, 8.43, 13.07], [2.11, 10.54, 13.07], [2.11, 10.54, 16.05], [0.0, 8.43, 16.05], [0.0, 8.43, 19.03], [2.11, 10.54, 19.03], [2.11, 10.49, 22.02], [8.35, 8.48, 22.1], [0.11, 8.28, 25.3], [2.22, 11.27, 26.33], [4.21, 12.64, 7.11], [6.32, 2.1, 7.19], [6.33, 2.12, 10.09], [4.21, 0.0, 10.08], [4.21, 0.0, 13.07], [6.32, 2.11, 13.07], [6.32, 2.11, 16.05], [4.21, 0.0, 16.05], [4.21, 0.0, 19.03], [6.32, 2.11, 19.03], [6.32, 2.11, 21.92], [4.14, 12.59, 22.1], [4.32, 0.17, 25.3], [6.43, 2.27, 24.57], [4.21, 4.21, 7.11], [6.32, 6.32, 7.19], [6.33, 6.33, 10.09], [4.21, 4.22, 10.08], [4.21, 4.21, 13.07], [6.32, 6.32, 13.07], [6.32, 6.32, 16.05], [4.21, 4.21, 16.05], [4.21, 4.21, 19.03], [6.32, 6.32, 19.03], [6.3, 6.26, 21.99], [4.21, 4.19, 21.93], [4.12, 3.96, 25.22], [6.45, 6.54, 26.32], [4.21, 8.43, 7.11], [6.32, 10.53, 7.19], [6.33, 10.55, 10.09], [4.21, 8.43, 10.08], [4.21, 8.43, 13.07], [6.32, 10.54, 13.07], [6.32, 10.54, 16.05], [4.21, 8.43, 16.05], [4.21, 8.43, 19.03], [6.32, 10.54, 19.03], [6.33, 10.58, 22.02], [4.3, 8.5, 22.06], [4.25, 8.17, 25.2], [6.43, 9.82, 26.33], [8.21, 3.43, 38.98], [6.43, 5.01, 38.59], [0.4, 5.01, 38.58], [1.48, 5.01, 36.96], [8.1, 3.43, 36.6], [2.06, 3.43, 36.27], [7.39, 5.01, 34.88], [1.34, 5.01, 34.53], [7.94, 3.43, 34.19], [0.62, 3.43, 32.8], [7.23, 5.01, 32.46], [1.19, 5.01, 32.09], [6.54, 3.43, 30.7], [0.52, 3.43, 30.38], [7.12, 5.03, 30.0], [8.24, 5.01, 28.41], [6.43, 3.41, 28.42], [0.4, 3.44, 28.02], [8.21, 6.59, 38.98], [6.43, 8.17, 38.59], [0.4, 8.17, 38.58], [1.48, 8.17, 36.96], [8.1, 6.59, 36.6], [2.06, 6.59, 36.27], [7.39, 8.17, 34.88], [1.34, 8.17, 34.53], [7.94, 6.59, 34.19], [0.62, 6.59, 32.8], [7.23, 8.17, 32.46], [1.18, 8.17, 32.09], [6.54, 6.6, 30.7], [0.49, 6.6, 30.39], [7.11, 8.17, 29.98], [8.24, 8.17, 28.43], [6.43, 6.58, 28.27], [0.43, 6.59, 28.0], [3.99, 5.01, 38.98], [2.22, 6.59, 38.59], [4.61, 6.59, 38.58], [5.7, 6.59, 36.96], [3.89, 5.01, 36.6], [6.27, 5.01, 36.27], [3.18, 6.59, 34.88], [5.56, 6.59, 34.53], [3.72, 5.01, 34.19], [4.83, 5.01, 32.8], [3.03, 6.59, 32.46], [5.4, 6.59, 32.1], [2.33, 5.01, 30.7], [4.73, 5.01, 30.38], [2.92, 6.59, 30.03], [4.01, 6.59, 28.37], [2.22, 5.03, 28.42], [4.61, 5.01, 28.02], [8.21, 9.75, 38.98], [6.43, 11.33, 38.59], [0.4, 11.34, 38.58], [1.48, 11.33, 36.96], [8.1, 9.75, 36.6], [2.06, 9.75, 36.27], [7.39, 11.33, 34.88], [1.34, 11.34, 34.53], [7.94, 9.75, 34.19], [0.62, 9.75, 32.8], [7.24, 11.33, 32.46], [1.19, 11.33, 32.1], [6.54, 9.75, 30.69], [0.5, 9.76, 30.38], [7.13, 11.31, 30.01], [8.23, 11.34, 28.37], [6.43, 9.77, 28.27], [0.42, 9.74, 28.02], [3.99, 8.17, 38.98], [2.22, 9.75, 38.59], [4.61, 9.76, 38.58], [5.7, 9.75, 36.96], [3.89, 8.17, 36.6], [6.27, 8.17, 36.27], [3.18, 9.75, 34.88], [5.56, 9.76, 34.53], [3.72, 8.17, 34.19], [4.83, 8.17, 32.8], [3.02, 9.76, 32.46], [5.4, 9.75, 32.1], [2.33, 8.18, 30.7], [4.74, 8.18, 30.38], [2.91, 9.77, 30.0], [4.02, 9.75, 28.37], [2.22, 8.16, 28.43], [4.61, 8.17, 28.05], [8.21, 0.27, 38.98], [6.43, 1.85, 38.59], [0.4, 1.85, 38.58], [1.48, 1.85, 36.96], [8.1, 0.27, 36.6], [2.06, 0.27, 36.27], [7.39, 1.85, 34.88], [1.34, 1.85, 34.53], [7.94, 0.27, 34.19], [0.62, 0.27, 32.8], [7.24, 1.85, 32.46], [1.19, 1.85, 32.1], [6.54, 0.26, 30.7], [0.53, 0.26, 30.38], [7.13, 1.85, 30.03], [8.23, 1.85, 28.37], [6.43, 0.29, 28.43], [0.4, 0.27, 28.05], [3.99, 11.33, 38.98], [2.22, 0.27, 38.59], [4.61, 0.27, 38.58], [5.7, 0.27, 36.96], [3.89, 11.34, 36.6], [6.27, 11.33, 36.27], [3.18, 0.27, 34.88], [5.56, 0.27, 34.53], [3.72, 11.33, 34.19], [4.83, 11.33, 32.8], [3.01, 0.27, 32.46], [5.4, 0.27, 32.09], [2.32, 11.34, 30.69], [4.72, 11.33, 30.38], [2.9, 0.27, 29.98], [4.02, 0.27, 28.43], [2.22, 11.31, 28.27], [4.63, 11.34, 28.02], [3.99, 1.85, 38.98], [2.22, 3.43, 38.59], [4.61, 3.43, 38.58], [5.7, 3.43, 36.96], [3.89, 1.85, 36.6], [6.27, 1.85, 36.27], [3.18, 3.43, 34.88], [5.56, 3.43, 34.53], [3.72, 1.85, 34.19], [4.83, 1.85, 32.8], [3.01, 3.43, 32.46], [5.4, 3.43, 32.09], [2.32, 1.85, 30.7], [4.7, 1.85, 30.39], [2.91, 3.41, 30.0], [4.02, 3.43, 28.41], [2.22, 1.86, 28.28], [4.64, 1.85, 28.0]], "largest_force_eV_per_A": 0.032}, "notes_on_the_results": {"warnings": ["The joined cell has rearranged, moving an atom of H in RbH by 1.5 Å, and another search could end elsewhere."]}, "run_times": ["structure search with the learned potential PET-MAD and D3 (228 atoms): 331 s on 16 vCPUs (AMD EPYC).", "r²SCAN+rVV10 potentials and edges of a bulk crystal in our DFT code (2 atoms): 5 s on 16 vCPUs (AMD EPYC).", "HSE06 band edges of a bulk crystal in our DFT code (2 atoms): 5 s on 16 vCPUs (AMD EPYC).", "r²SCAN+rVV10 relaxation of a slab in our DFT code (228 atoms): 2,316 s on 16 vCPUs (Intel Xeon).", "r²SCAN+rVV10 single point of a slab in our DFT code (228 atoms): 176 s on 60 vCPUs (AMD EPYC).", "r²SCAN+rVV10 relaxation of a slab in our DFT code, 2 runs (84 to 144 atoms): 69 to 102 s each on 16 vCPUs (Intel Xeon).", "r²SCAN+rVV10 single point of a slab in our DFT code, 2 runs (84 to 144 atoms): 117 to 119 s each on 16 vCPUs (Intel Xeon)."]}